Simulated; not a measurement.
{"formula": "Ba2Ti7O16", "space_group": "R-3", "property": "surface energy and band edges", "of": {"face": "(1 2 -3 5)", "termination": "BaTi2O2, with TiO4 at 0.28 Å beneath it as cut"}, "method": {"name": "r²SCAN on a slab", "program": "dft"}, "notes": ["The cut breaks 16.2 Ti–O (1.92 to 2.28 Å) and 6.7 Ba–O (2.61 to 2.64 Å) bonds per nm², for the two new faces together.", "The slab is bare and stoichiometric. A learned potential (PET-OMat) chose its cut and starting positions, from which r²SCAN relaxed it, with its middle held.", "The remaining notes are on the crystal's structure and ground state.", "The gap in r²SCAN is typically 20 to 30% too narrow, by our tests."], "caution": "Some of these results are doubtful; see the notes after them.", "values": {"surface_energy_J_per_m2": null, "ionisation_energy_eV": null, "electron_affinity_eV": null}, "structure": {"cell": {"a": 6.168, "c": 25.366}, "sites": [["Ba", "6c", 0, 0, 0.3337], ["Ti", "3a", 0, 0, 0], ["Ti", "18f", 0.0021, 0.3681, 0.8818], ["O", "6c", 0, 0, 0.2301], ["O", "6c", 0, 0, 0.436], ["O", "18f", 0.0057, 0.2589, 0.9526], ["O", "18f", 0.0161, 0.2803, 0.138]], "relaxed_in": "r²SCAN", "starting_structure": "a guess, made by putting other elements into a known structure and scaling its cell", "slab": {"atoms": 225, "thickness_A": 16.9, "surface_cell": {"a": 9.17, "b": 16.32, "gamma": 82.7}}}, "ground_state": {"method": "r²SCAN", "program": "dft", "energy_above_hull_meV_per_atom": 146, "magnetic_order": "none"}, "notes_on_the_results": {"notes": ["More than 3.5 Å below the face, neighbouring atoms move 0.5 Å against each other as the slab relaxes, so it may no longer be a piece of this crystal. So its figures are unreliable, and none is given as a value."], "on_the_method": {"known_error": "None applies, since it gives no value."}}, "run_times": {"this_property": ["The learned potential PET-OMat, first guess at the structure, which DFT may not use (25 atoms): 9 s on 4 vCPUs (AMD EPYC).", "The learned potential PET-OMat, screening and relaxations of candidate slabs, 5 runs: from 10 s (at most 128 atoms) to 16 min (at most 128 atoms, 13 faces) on 16 vCPUs, summing to 30 min.", "r²SCAN relaxation in a fixed cell, 10 runs (cell with vacuum): from 52 s (75 atoms, 6 k-points, 9 steps) to 2.6 min (225 atoms, 2 k-points, 11 steps) on 16 vCPUs, summing to 16 min.", "r²SCAN single point, 13 runs: from 14 s (25 atoms, 54 k-points) to 3.2 min (225 atoms, 6 k-points, cell with vacuum) on 16 vCPUs, summing to 15 min.", "r²SCAN single point (25 atoms, 48 k-points): 24 s on 4 vCPUs (AMD EPYC).", "r²SCAN single point with band energies, 5 runs (cell with vacuum): from 1.8 min (125 atoms, 8 k-points, bands at 17 k-points) to 6.0 min (225 atoms, 6 k-points, bands at 14 k-points) on 16 vCPUs (AMD EPYC), summing to 18 min.", "r²SCAN single point with band energies (25 atoms, 32 k-points, bands at 1 k-point): 11 s on 4 vCPUs (AMD EPYC).", "HSE06 single point with band energies (25 atoms, 32 k-points, bands at 3 k-points): 33 s on 16 vCPUs (AMD EPYC).", "HSE06 single point (100 atoms, 4 k-points, cell with vacuum): 3.2 min on 16 vCPUs (AMD EPYC).", "Together these used 22 vCPU-hours.", "These runs were for 5 cuts of its faces together."]}}